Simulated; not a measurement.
{"series": "The 180° wall on (10-10), the zigzag inversion boundary IDB*, in GaN with about 12% of its Ga replaced, in arrangement 1", "what_changes": "the guests", "about": "These values are gathered from the members' own records, and the series may have further members that aren't given here. A pair of members is compared in the methods that have both. The methods disagree on it if two put it in opposite orders, each by more than any stated margin, and it's otherwise too close to tell if one is within that margin. Signs are counted likewise. A percentage is null where the mean size is within the margin. Agreement between methods doesn't show that they're right.", "quantities": [{"quantity": "the wall's energy, in mJ/m²", "methods_and_checks": ["Plane-wave PAW DFT at 0 K in the DFT code. The structures are r²SCAN+rVV10's, and the other methods are single points on those, scaled to their own lattices. No directly measured wall energy was found to check these against."], "members": [{"member": "B", "r²SCAN+rVV10": 335.0, "r²SCAN": 311.0, "PBEsol": 323.0, "LDA": 358.0, "HSE06": 300.0}, {"member": "Sc", "r²SCAN+rVV10": 277.0, "r²SCAN": 260.0, "PBEsol": 255.0, "LDA": 277.0, "HSE06": 250.0}], "agreement": {"margin": 10.0, "all methods": {"on_each_member's_sign": {"agree": 2, "disagree": 0}, "on_each_pair's_order": {"agree": 1, "disagree": 0}}, "r²SCAN against r²SCAN+rVV10": {"on_each_member's_sign": {"agree": 2, "disagree": 0}, "on_each_pair's_order": {"agree": 1, "disagree": 0}, "mean_difference": -20.5, "mean_absolute_difference_as_percent_of_the_mean_size": 6.7, "mean_absolute_difference_in_changes_between_members_as_percent_of_their_mean_size": 12.1}, "PBEsol against r²SCAN+rVV10": {"on_each_member's_sign": {"agree": 2, "disagree": 0}, "on_each_pair's_order": {"agree": 1, "disagree": 0}, "mean_difference": -17.0, "mean_absolute_difference_as_percent_of_the_mean_size": 5.6, "mean_absolute_difference_in_changes_between_members_as_percent_of_their_mean_size": 17.2}, "LDA against r²SCAN+rVV10": {"on_each_member's_sign": {"agree": 2, "disagree": 0}, "on_each_pair's_order": {"agree": 1, "disagree": 0}, "mean_difference": 11.5, "mean_absolute_difference_as_percent_of_the_mean_size": 3.8, "mean_absolute_difference_in_changes_between_members_as_percent_of_their_mean_size": 39.7}, "HSE06 against r²SCAN+rVV10": {"on_each_member's_sign": {"agree": 2, "disagree": 0}, "on_each_pair's_order": {"agree": 1, "disagree": 0}, "mean_difference": -31.0, "mean_absolute_difference_as_percent_of_the_mean_size": 10.1, "mean_absolute_difference_in_changes_between_members_as_percent_of_their_mean_size": 13.8}}}, {"quantity": "the mean barrier to one step of the wall, in mJ/m²", "methods_and_checks": ["Plane-wave PAW DFT at 0 K in the DFT code. The structures are r²SCAN+rVV10's, and the other methods are single points on those, scaled to their own lattices. These barriers are for a periodic cell, and none has been checked against a measurement. In AlN eight defects' effects on one changed by 100% of their mean size, on average, in a cell of twice the area. The wall was held flat, so that all the rows of atoms in one plane reverse together. A wall that moves row by row meets lower barriers."], "members": [{"member": "B", "r²SCAN+rVV10": 617.0, "r²SCAN": 611.0, "PBEsol": 592.0, "LDA": 631.0, "HSE06": 617.0}, {"member": "Sc", "r²SCAN+rVV10": 502.0, "r²SCAN": 498.0, "PBEsol": 472.0, "LDA": 504.0, "HSE06": 499.0}], "agreement": {"margin": 10.0, "all methods": {"on_each_member's_sign": {"agree": 2, "disagree": 0}, "on_each_pair's_order": {"agree": 1, "disagree": 0}}, "r²SCAN against r²SCAN+rVV10": {"on_each_member's_sign": {"agree": 2, "disagree": 0}, "on_each_pair's_order": {"agree": 1, "disagree": 0}, "mean_difference": -5.0, "mean_absolute_difference_as_percent_of_the_mean_size": 0.9, "mean_absolute_difference_in_changes_between_members_as_percent_of_their_mean_size": 1.7}, "PBEsol against r²SCAN+rVV10": {"on_each_member's_sign": {"agree": 2, "disagree": 0}, "on_each_pair's_order": {"agree": 1, "disagree": 0}, "mean_difference": -27.5, "mean_absolute_difference_as_percent_of_the_mean_size": 4.9, "mean_absolute_difference_in_changes_between_members_as_percent_of_their_mean_size": 4.3}, "LDA against r²SCAN+rVV10": {"on_each_member's_sign": {"agree": 2, "disagree": 0}, "on_each_pair's_order": {"agree": 1, "disagree": 0}, "mean_difference": 8.0, "mean_absolute_difference_as_percent_of_the_mean_size": 1.4, "mean_absolute_difference_in_changes_between_members_as_percent_of_their_mean_size": 10.4}, "HSE06 against r²SCAN+rVV10": {"on_each_member's_sign": {"agree": 2, "disagree": 0}, "on_each_pair's_order": {"agree": 1, "disagree": 0}, "mean_difference": -1.5, "mean_absolute_difference_as_percent_of_the_mean_size": 0.3, "mean_absolute_difference_in_changes_between_members_as_percent_of_their_mean_size": 2.6}}}]}